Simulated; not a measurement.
{"film": "amorphous In–Ga–Zn oxide (In:Ga:Zn = 5:1:6)", "defect": "one added F", "series": "Added F atoms in amorphous In–Ga–Zn oxide (In:Ga:Zn = 5:1:6), from site to site", "method": "Plane-wave PAW DFT in our DFT code, at the one k-point (¼, ¼, ¼) and at the film's own fixed lattice. r²SCAN found the structures, with the middle of a smooth cutoff at 330 eV in the searches and then at 540 eV. HSE06, DD-PBE0 and HISS are single points at those structures, at 510 eV. DD-PBE0 has 1/ε∞ = 0.256 of exact exchange, by the film's calculated ε∞, and HISS is a double range-separated hybrid. An even number of electrons was relaxed without spin, and then tested for a lower magnetic state in r²SCAN, but not in the hybrids. \"HSE06, relaxed\" is no single point, but has each structure converged again in HSE06. At each charge DFT relaxed starting structures about the site. Where a first round of those gave a form of the wanted sort, with an even number of electrons, a learned potential proposed more. The lowest form of that sort was taken, which needn't be the lowest in the cell. Where hops were searched, it then settled, step by step, into any lower minimum that it reaches with its charge kept, either over less than 0.2 eV or, if that minimum is no hop away, by a way no higher than its lowest hop. The film wasn't annealed about it. Only the ion F⁻ was searched, between the film's atoms or in the place of an O that it pushes out. The first starts lay within about 3.5 Å of the chosen O, and were followed wherever they relaxed to. A hop moves the defect by over 1.5 Å, or changes which anions are bonded to each other. It keeps its charge all the way, and in r²SCAN has a barrier back of at least 0.15 eV. Ways on which the charge leaves for a band weren't aimed at, and don't count. A move of under 2.5 Å counts only if the ion both loses a metal and gains one. Changing places with an O was hardly searched. A hop may only cross the void that it's in, and leaving that can take several times as much, so the lowest doesn't show how mobile it is. A hop's barrier is r²SCAN's highest saddle over the start, with no zero-point energy or correction for images. Where it has several, those within 0.1 eV of that one were tested too, and some lower ones, as where its prefactor is large. Its rate adds the waiting time over any of them that lengthens the wait by a quarter or more in some method. An untested one may still be the slowest. A rate is along that one way, and counts no time in any minimum but the start. A hop's end may fall further. A single hop may be undone, so these aren't the activation energies of diffusion. Climbing-image nudged elastic bands (NEBs) ran towards the likeliest neighbouring minima. A saddle was sought at each hump, and any that converged was relaxed down both sides, until saddles, or NEBs with no hump, joined the two ends, or a few rounds had run. The lowest hops found are given, with each sort of end in turn. Rates are from harmonic transition-state theory with quantum modes and no thermal expansion, times Skodje and Truhlar's tunnelling factor for a parabolic barrier. A prefactor is one saddle's rate divided by exp(−barrier/kT), so it includes the zero-point energy, which the barrier leaves out. Every method's rate has r²SCAN's prefactor, in which any other mode within 15 cm⁻¹ of zero counts as 15. The modes are the whole cell's, at the lower cutoff. Structures and charges are r²SCAN's. A way that was still unjoined after a few rounds of NEBs was dropped, unless those put it under every joined hop, in which case more were run. In, Ga and Zn count as bonded to O, F or N within 2.65, 2.35 and 2.5 Å, and to Cl within 0.35 more. Two anions are bonded within 2.1 Å, or 2.3 with Cl. A metal's count of O leaves out an added O₂. Its bond to O is broken or made if it passes that length by 0.15 Å on both sides.", "film's_making": "The film is modelled by 7 cubic, periodic and stoichiometric cells of 162 atoms, with no surface and no hydrogen of their own. A learned potential cooled each from a melt, at 10 K/ps from 1,900 to 700 K, at no pressure. 1 more of this film's cells was dropped for beginning to crystallise. r²SCAN relaxed the cells to zero pressure, though a cube keeps a shear stress of about 1 GPa, and aged them: it put a vacancy (neutral, and +2) or a proton at each O, or a hydride beside each metal atom, relaxed, undid that and relaxed again, and kept any form that was over 0.04 eV lower with no O–O or metal–metal bond. A wider search can still find lower ones. A sputtered or ALD film isn't made so, and its structure may differ.", "known_errors": "At 14 sites of seven such defects in two compositions, r²SCAN's search was repeated with about twice the starts and paths. Two, of F and Cl in an O's place, found lower starts and hadn't ended. Of the others' 14 lowest barriers, eight stayed within 0.05 eV, and six fell, by 3 to 23%, so a lower hop is often missed. Converged again in cells four times as large, in r²SCAN at the lower cutoff, 13 barriers moved by 0.06 eV (root mean square; 4% of their mean), and one of them by about 20%. Another, which moves 26 atoms, didn't converge there. At the same structures, 94 r²SCAN barriers, none of them O₂'s, differed in VASP by 0.05 eV (root mean square; 4% of their mean), and the oxide ion's by 9%. Against the RPA at the same structures, 131 barriers of F, Cl, N₂ and the oxide ion differed by 8% in r²SCAN, 4% in HSE06, 5% in DD-PBE0 and 14% in HISS (root mean squares, over their mean of 1.3 eV). These defects' prefactors weren't tested, and nor was the harmonic approximation.", "lab_check": "We know of no measured barrier or rate that is surely this defect's, so these values are unchecked.", "cell": {"atoms": "In30 Ga6 Zn36 O90", "side_Å": 12.78, "film's_density_g/cm³": 6.14}, "site": "cell 3, site 73, an O that was chosen at random, apart from its cell's others", "charges": [{"charge": "−1", "start": {"it_is": "a fluoride ion", "its_anions": [{"atom": "F", "its_metals_(and_how_many_O_each_has)": "Zn at 1.97 Å (3 O), Zn at 2.04 Å (4 O)", "Bader_charge_e": -0.8}]}, "search": "21 relaxations at neighbouring places, 24 NEBs and 28 saddles, some of which may be the same", "hops": [{"hop": "F moves to another place", "its_move_Å": 3.9, "its_metals": {"kept": "none", "lost": "Zn2", "gained": "In2"}, "saddles_on_the_way": 1, "film's_change": {"furthest_move": "F by 3.90 Å", "move_over_0.5_Å": "1 F, 1 O and 1 Zn", "bonds_made": "1 Zn–O"}, "saddle": {"its_unstable_mode_moves_most": "F", "its_anions": [{"atom": "F", "its_metals_(and_how_many_O_each_has)": "In at 2.11 Å (5 O), Zn at 2.15 Å (4 O)", "Bader_charge_e": -0.81}], "atoms_within_3.5_Å_of_the_moving_F_xyz": "F 0.00 0.00 0.00; In -2.05 -0.50 0.00; Zn 1.32 1.70 -0.03; O -0.96 -2.28 -0.63; O 0.20 2.12 1.44; O 2.14 0.56 -1.38; Zn -0.09 0.68 2.65; Zn 0.58 -2.65 0.56; O -1.92 0.35 2.06; In 0.62 0.58 -2.98; Ga 3.11 -0.80 -0.71; O 2.25 -2.41 -0.39; O 0.72 2.56 -2.03; O -2.52 -0.32 -2.24; O -3.14 1.33 -0.20", "imaginary_wavenumber_cm⁻¹": 121}, "end": {"it_is": "a fluoride ion", "its_anions": [{"atom": "F", "its_metals_(and_how_many_O_each_has)": "In at 2.17 Å (5 O), In at 2.22 Å (5 O)", "Bader_charge_e": -0.8}]}, "end_over_the_start_eV": {"r²SCAN": 0.04, "HSE06": 0.07, "DD-PBE0": 0.06, "HISS": 0.01}, "barrier_eV": {"r²SCAN": 0.73, "HSE06": 0.77, "DD-PBE0": 0.77, "HISS": 0.77}, "barrier's_range_across_methods": {"eV": 0.04, "percent_of_their_mean": 5}, "zero-point_change_eV": -0.01, "rates": {"100 °C": {"prefactor_THz": 5.3, "log10_of_the_rate_per_second": {"r²SCAN": 2.8, "HSE06": 2.3, "DD-PBE0": 2.4, "HISS": 2.3}, "range_in_decades": 0.5}, "250 °C": {"prefactor_THz": 5.4, "log10_of_the_rate_per_second": {"r²SCAN": 5.7, "HSE06": 5.3, "DD-PBE0": 5.3, "HISS": 5.3}, "range_in_decades": 0.4}, "400 °C": {"prefactor_THz": 5.5, "log10_of_the_rate_per_second": {"r²SCAN": 7.2, "HSE06": 7.0, "DD-PBE0": 7.0, "HISS": 7.0}, "range_in_decades": 0.3}}}, {"hop": "F moves to another place", "its_move_Å": 2.64, "its_metals": {"kept": "Zn", "lost": "Zn", "gained": "InZn"}, "saddles_on_the_way": 4, "at_the_highest": "a rearrangement on the way", "film's_change": {"furthest_move": "F by 2.64 Å", "move_over_0.5_Å": "1 F, 9 O, 1 Zn and 2 In", "bonds_broken": "8 In–O and 1 Zn–O", "bonds_made": "4 In–O, 1 Ga–O and 4 Zn–O"}, "saddle": {"its_unstable_mode_moves_most": "O", "its_anions": [{"atom": "F", "its_metals_(and_how_many_O_each_has)": "Zn at 2.04 Å (4 O), Zn at 2.06 Å (3 O), Zn at 2.31 Å (3 O)", "Bader_charge_e": -0.81}], "moving_O's_metals": "Zn at 1.85 Å (3 O), In at 2.15 Å (6 O), Zn at 2.32 Å (4 O), In at 2.39 Å (6 O)", "atoms_within_3.5_Å_of_the_moving_O_xyz": "O 0.00 0.00 0.00; Zn 1.60 -0.68 -0.63; In 0.15 1.81 1.14; Zn -0.07 -1.39 1.85; In -2.31 0.12 0.61; O -1.69 1.89 -0.38; O -1.05 0.51 2.31; In -0.65 1.47 -2.27; F 1.16 -2.53 0.68; O -1.85 -1.97 1.22; O 0.88 0.31 -3.01; O 3.26 0.25 -0.67; O 1.83 -2.01 -1.95; O 1.71 2.92 0.17; In -2.12 -2.61 -0.82; O -3.22 -0.83 -0.97", "imaginary_wavenumber_cm⁻¹": 123}, "end": {"it_is": "a fluoride ion", "its_anions": [{"atom": "F", "its_metals_(and_how_many_O_each_has)": "Zn at 2.03 Å (4 O), Zn at 2.11 Å (3 O), In at 2.28 Å (5 O)", "Bader_charge_e": -0.8}]}, "end_over_the_start_eV": {"r²SCAN": 0.54, "HSE06": 0.34, "DD-PBE0": 0.34, "HISS": 0.2}, "barrier_eV": {"r²SCAN": 0.74, "HSE06": 0.58, "DD-PBE0": 0.58, "HISS": 0.49}, "barrier's_range_across_methods": {"eV": 0.24, "percent_of_their_mean": 41}, "zero-point_change_eV": -0.01, "other_saddles_that_slow_it": [{"over_r²SCAN's_highest_eV": {"r²SCAN": 0.0, "HSE06": -0.07, "DD-PBE0": -0.07, "HISS": -0.12}, "imaginary_wavenumber_cm⁻¹": 73, "zero-point_change_eV": 0.03, "prefactor_THz": {"100 °C": 3.6, "250 °C": 4.5, "400 °C": 5.0}}, {"over_r²SCAN's_highest_eV": {"r²SCAN": -0.17, "HSE06": -0.21, "DD-PBE0": -0.21, "HISS": -0.25}, "imaginary_wavenumber_cm⁻¹": 59, "zero-point_change_eV": 0.01, "prefactor_THz": {"100 °C": 14.0, "250 °C": 17.0, "400 °C": 18.0}}], "rates": {"100 °C": {"prefactor_THz": 77.0, "log10_of_the_rate_per_second": {"r²SCAN": 2.7, "HSE06": 5.5, "DD-PBE0": 5.5, "HISS": 7.1}, "range_in_decades": 4.4}, "250 °C": {"prefactor_THz": 84.0, "log10_of_the_rate_per_second": {"r²SCAN": 5.6, "HSE06": 7.6, "DD-PBE0": 7.6, "HISS": 8.8}, "range_in_decades": 3.2}, "400 °C": {"prefactor_THz": 88.0, "log10_of_the_rate_per_second": {"r²SCAN": 7.2, "HSE06": 8.8, "DD-PBE0": 8.8, "HISS": 9.7}, "range_in_decades": 2.6}}, "notes": ["Its rates count the other saddles given too, while the barrier and the prefactor beside them are those of r²SCAN's highest alone. A height over it is from single points at both saddles, as the search left them, with spin tested only at a narrow gap.", "Much of the cell rearranges on the way, so its barrier and prefactor may depend strongly on the cell's size."]}], "barriers_of_the_other_hops_that_were_found,_in_r²SCAN_at_the_lower_cutoff_eV": [0.76, 1.73, 1.83, 1.83, 2.26], "notes": ["At the start, relaxing in HSE06 led to another structure, with a move of 0.7 Å, so that has no value."]}], "note_on_the_runs": "A run of rough relaxations has up to four, with the time of all and the steps of the longest.", "run_times": ["rough r²SCAN relaxations of a search, in our DFT code, 6 runs (163 atoms): 390 to 1,469 s each on 4 vCPUs (AMD EPYC, Intel Xeon).", "rough r²SCAN bands, with their saddles and descents, in our DFT code, 24 runs (163 atoms): 285 to 5,792 s each on 4 vCPUs (AMD EPYC, Intel Xeon).", "r²SCAN saddle search and single point, in our DFT code, 2 runs (163 atoms): 260 to 305 s each on 8 vCPUs (AMD EPYC).", "single points in HSE06, DD-PBE0, HISS, with the search for lower states, in our DFT code, 3 runs (163 atoms): 1,276 to 1,909 s each on 16 vCPUs (Intel Xeon).", "HSE06 saddle search and single point, in our DFT code, 2 runs (163 atoms): 995 to 1,065 s each on 16 vCPUs (AMD EPYC).", "r²SCAN relaxation and single point, in our DFT code, 2 runs (163 atoms): 220 to 405 s each on 8 vCPUs (AMD EPYC, Intel Xeon).", "single points in HSE06, DD-PBE0, HISS, with the search for lower states, in our DFT code (163 atoms): 55 s on one H100.", "HSE06 relaxation and single point, in our DFT code (163 atoms): 31 s on one H100.", "the whole cell's rough r²SCAN force constants, by finite differences, in our DFT code, 5 runs (163 atoms): 196 to 226 s each on one H100.", "HSE06 relaxation and single point, in our DFT code (163 atoms): 1,302 s on 16 vCPUs (Intel Xeon).", "single points in r²SCAN, HSE06, DD-PBE0, HISS, with the search for lower states, in our DFT code, 3 runs (163 atoms): 46 to 47 s each on one H100."]}